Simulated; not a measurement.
{"material": "Pm-3m ZrRu(110) on P2₁2₁2₁ Ag₂GeO₃(011)", "family": "metals on semiconductors and insulators", "design": {"substrate": "Ag2GeO3", "film": "ZrRu", "fit": 1}, "method": "One abrupt interface between two stoichiometric slabs in vacuum, at 0 K, with the film strained to the substrate. Indices are on the axes of each space group's standard setting. Each crystal was relaxed beforehand in r²SCAN+rVV10 in VASP. The learned potential PET-MAD ranked its faces and endings, and with D3 chose the arrangement, and but for magnetic metals and some other magnets set the film's thinning and inner displacements and each slab's far face, which DFT holds as they are. r²SCAN+rVV10 in our DFT code (PAW, 480 eV, dipole correction) relaxed up to 6 Å on each side of the interface, and the same atoms of each slab alone, for up to three pairs of endings. The values are those of the pair with the highest work of separation less the cost of its two cuts, which is the potential's less what the bare slabs gain in DFT. Band edges are those of the unstrained bulk crystals in HSE06, plus any spin–orbit shift from r²SCAN in VASP, lined up by the atoms' potentials in each slab's middle, and followed to the interface along any field there.", "check_against_measurements": {"summary": "The barriers were compared with published measurements on 249 pairs, whatever face was measured and with a pair's two barriers related by its measured gap, and were 0.45 eV off for electrons and 0.53 for holes (root mean square), with the largest misses on wide gaps. Their differences between two substrates under one metal beat predicting none, though for electrons only narrowly without the gaps of over 5 eV, but those between two metals on one substrate didn't: they were 0.44 eV off against 0.38, though 70% of those measured at 0.2 eV or more had the right sign. The works were compared with those of 62 pairs, mostly from liquid drops on ceramics or glass and then raised by 28% (the median by which the solid metals' calculated surface energies exceed their liquids' measured surface tensions), and were 0.76 J/m² too high on average, most of all on nitrides, SiC and diamond, and their differences were worse than predicting none (1.04 against 0.54 J/m²). The dipole is unchecked. Where two metals' barriers were calculated to differ by 0.65 eV or more, the measured difference was typically a third of that, so a ranking of metals is the calculation's, and may not hold in real contacts. The 25 electron barriers that were calculated at 0.6 eV or less, with 1.5 eV or more for holes, were 0.5 eV too low on average. About a fifth of the library was added after this comparison: most of its magnets, ordered alloys and semimetals, every crystal of over 24 atoms, and those with Pr, Nd or a noble gas. Eleven electron barriers with those metals, seven of them Cr's, were then 0.77 eV off, or 0.43 without Cr on BN, which was 2.2 eV too low. Three more were stopped unfinished.", "properties": {"electron barrier": {"bar": "missed, with an error in a change of substrate of 0.63 eV, against a bar of 0.40 and 1.31 for predicting no change", "least_change_taken_as_resolved": "0.65 eV"}, "hole barrier": {"bar": "missed, with an error in a change of substrate of 0.80 eV, against a bar of 0.40 and 1.71 for predicting no change", "least_change_taken_as_resolved": "0.8 eV"}}, "failed": {"a barrier's change between two metals on one substrate": "an error of 0.44 eV, against a bar of 0.40 and 0.38 for predicting no change", "work of separation": "an error in a change of 1.04 J/m², against a bar of 0.45 and 0.54 for predicting no change"}}, "known_limit": "Against measurements of liquid metals on crystals with a gap, this method's works of separation did worse than predicting no change. They are those of ideal, clean faces, and can be many times the measured ones, above all on diamond, SiC and nitrides.", "warnings": ["Nothing tests how far the two crystals would react in time, or whether this interface could be grown. Other faces, endings or oxygen contents can give very different values."], "caution": "Some of these results are doubtful; see the notes after them.", "substrate": {"formula": "Ag2GeO3", "space_group": "P2_12_12_1", "lattice_lengths_A": [4.652, 6.931, 10.489], "face": "(011)", "cells_in_the_ending": 1, "outer_planes_before_relaxing": "Ag, AgO at 0.6 Å, O₂ at 1.1 Å, Ag at 1.4 Å (the cut goes through a plane of Ag₂, and leaves it partly filled, with Ag)", "on_the_relaxed_bare_face": "each element's outermost atom lies at a depth of 0.0 Å for Ag, 0.1 Å for O and 1.0 Å for Ge", "hse06_gap_eV": 1.24, "r2scan_rvv10_gap_without_spin_orbit_coupling_eV": 0.4, "spin_orbit_coupling_included": true, "bare_ionisation_energy_eV": 6.29, "bare_electron_affinity_eV": 5.05}, "film": {"formula": "ZrRu", "space_group": "Pm-3m", "lattice_lengths_A": [3.254, 3.254, 3.254], "face": "(110)", "cells_in_the_ending": 1, "outer_planes_before_relaxing": "ZrRu, ZrRu at 2.3 Å", "on_the_relaxed_bare_face": "each element's outermost atom lies at a depth of 0.0 Å for Zr and 0.2 Å for Ru", "note": "The lattice lengths are the unstrained crystal's, and the bare levels the strained film's.", "bare_work_function_eV": 4.36}, "fit": "4 cells of ZrRu(110) on 1 of Ag₂GeO₃(011), with [1-10] along [100], in 58.5 Å² and 136 atoms; the film is strained by +1.1% and −3.4% in the plane and +0.3% along its normal", "values": {"electron_barrier_eV": -0.16, "hole_barrier_eV": 1.4, "work_of_separation_J_per_m2": 3.04, "shortest_distance_across_A": 2.02, "interface_dipole_eV": -0.53}, "standard_errors": {"electron_barrier_eV": 0.2, "hole_barrier_eV": 0.2, "interface_dipole_eV": 0.2}, "definitions": {"electron_barrier_eV": "The substrate's conduction edge less the Fermi level.", "hole_barrier_eV": "The Fermi level less the substrate's valence edge.", "work_of_separation_J_per_m2": "The energy to part the interface into two relaxed slabs, with the film still strained.", "shortest_distance_across_A": "The shortest distance between an atom of the substrate and one of the film.", "interface_dipole_eV": "How far joining raises the film's levels against the substrate's, from where a common vacuum level puts them.", "standard_errors": "Rough allowances for tied endings, a field in a slab, charge in r²SCAN's bands or a semimetal's gap on the k-mesh. They aren't statistical, and leave out the method's own error."}, "search": ["the learned potential PET-MAD, with D3's dispersion, relaxed 30 placings of 3 pairs of endings, and has a work of separation of 3.16 J/m² for this one", "Ag₂GeO₃ ends, before relaxing and in one cell of its face, in Ag, AgO at 0.6 Å, O₂ at 1.1 Å, Ag at 1.4 Å (the cut goes through a plane of Ag₂, and leaves it partly filled, with Ag)", "ZrRu ends, before relaxing and in one cell of its face, in ZrRu, ZrRu at 2.3 Å"], "other_endings": ["in the same DFT with Ag₂GeO₃ ending in Ag, Ag at 0.5 Å, O at 1.2 Å, O₂ at 1.6 Å (the cut goes through a plane of Ag₂, and leaves it partly filled, with Ag), which ranks 0.13 J/m² behind: electron barrier −0.12 eV, hole barrier 1.36 eV, dipole +0.19 eV and work of separation 2.93 J/m², with a bare ionisation energy of 5.53 eV for Ag₂GeO₃ and Zr–O nearest across (its joined cell's furthest atom, of Ag, moved 3.09 Å; less sure, for charge in r²SCAN's own bands, a negative barrier, a rearranged joined cell and a rearranged bare slab)"], "bonding": "shortest distance across 2.02 Å (Zr–O, the film's atom first); contacts within 1.17 times their covalent radii and 0.7 Å of both atoms' shortest: Zr–O 8.6 per nm² at 2.02–2.47 Å, Ru–O 3.4 per nm² at 2.12–2.22 Å, Ru–Ag 8.6 per nm² at 2.64–3.09 Å, Zr–Ag 3.4 per nm² at 2.80–2.91 Å", "structure": {"cell_A": [[4.652, 0.0, 0.0], [0.0, 12.572, 0.0], [0.0, 0.0, 46.08]], "symbols": "Ag Ag O O O Ag Ge O Ag O Ge O O Ge O Ag O Ge Ag O O O Ag Ag Ag Ag O O O Ag Ge O Ag O Ge O O Ge O Ag O Ge Ag O O O Ag Ag Ag Ag O O O Ag Ge O Ag O Ge O O Ge O Ag O Ge Ag O O O Ag Ag Ag Ag O O O Ag Ge O Ag O Ge O O Ge O Ag O Ge Ag O O O Ag Ag Zr Ru Zr Ru Zr Ru Zr Ru Zr Ru Zr Ru Zr Ru Zr Ru Zr Ru Zr Ru Zr Ru Zr Ru Zr Ru Zr Ru Zr Ru Zr Ru Zr Ru Zr Ru Zr Ru Zr Ru", "substrate_atoms": 96, "positions_from_the_learned_potential_A": [[0.37, 7.54, 6.56], [4.45, 2.34, 6.67], [4.19, 12.02, 6.66], [1.03, 9.47, 6.77], [0.35, 5.51, 6.76], [2.63, 0.51, 7.47], [0.16, 10.71, 7.59], [3.23, 3.9, 8.0], [2.47, 7.94, 8.08], [1.3, 1.93, 8.31], [4.41, 5.2, 8.34], [1.28, 11.47, 8.79], [3.65, 9.9, 8.73], [2.09, 3.23, 9.17], [3.69, 6.48, 9.31], [4.49, 0.91, 9.71], [0.92, 4.5, 9.52], [2.45, 10.63, 9.82], [0.42, 7.95, 10.16], [2.88, 2.67, 10.6], [3.24, 11.9, 10.73], [1.73, 9.46, 10.87], [2.41, 6.06, 11.18], [1.9, 0.74, 11.68], [4.23, 3.88, 11.71], [0.09, 11.12, 12.17], [3.96, 7.63, 12.4], [0.93, 5.25, 12.73], [0.69, 2.04, 12.86], [2.75, 9.23, 13.13], [0.11, 6.58, 13.52], [3.37, 0.17, 13.78], [2.24, 3.74, 13.83], [1.4, 10.7, 13.99], [4.55, 1.42, 14.26], [1.29, 7.52, 14.48], [3.61, 5.85, 14.69], [2.22, 11.95, 14.91], [3.72, 2.67, 15.18], [4.56, 9.64, 15.34], [1.04, 0.63, 15.39], [2.43, 6.79, 15.65], [0.42, 4.15, 16.04], [3.01, 11.34, 16.31], [3.25, 8.12, 16.44], [1.64, 5.74, 16.77], [2.41, 2.25, 17.0], [1.9, 9.49, 17.46], [4.23, 0.06, 17.49], [0.09, 7.3, 17.95], [3.96, 3.81, 18.18], [0.93, 1.43, 18.51], [0.69, 10.79, 18.64], [2.75, 5.41, 18.91], [0.11, 2.76, 19.3], [3.37, 8.92, 19.56], [2.24, 12.49, 19.61], [1.4, 6.88, 19.78], [4.55, 10.17, 20.04], [1.29, 3.7, 20.26], [3.61, 2.03, 20.47], [2.22, 8.13, 20.69], [3.72, 11.42, 20.96], [4.56, 5.81, 21.12], [1.04, 9.38, 21.17], [2.43, 2.97, 21.43], [0.42, 0.33, 21.82], [3.01, 7.51, 22.1], [3.25, 4.3, 22.22], [1.64, 1.92, 22.55], [2.41, 11.0, 22.78], [1.9, 5.67, 23.24], [4.23, 8.81, 23.27], [0.13, 3.57, 23.92], [3.74, 0.16, 23.84], [0.75, 10.33, 24.29], [0.96, 7.04, 24.54], [2.57, 1.95, 24.6], [4.6, 11.73, 24.95], [3.53, 5.43, 25.64], [2.27, 9.04, 25.31], [1.66, 3.46, 26.18], [0.07, 6.71, 25.97], [1.14, 0.18, 25.78], [3.46, 11.22, 26.25], [2.45, 4.84, 26.9], [3.91, 8.11, 26.55], [4.4, 1.99, 26.61], [1.13, 6.02, 27.33], [2.44, 12.53, 27.05], [4.48, 9.93, 27.9], [3.5, 4.68, 28.35], [4.25, 0.98, 29.12], [1.66, 11.46, 28.3], [2.19, 8.37, 28.14], [2.13, 2.25, 28.16], [0.34, 8.78, 39.52], [2.67, 10.35, 39.26], [2.67, 8.78, 37.19], [0.34, 10.35, 37.17], [0.35, 8.78, 34.84], [2.67, 10.35, 34.84], [2.69, 8.77, 32.56], [0.37, 10.35, 32.52], [0.35, 8.71, 30.36], [2.83, 10.38, 30.28], [0.34, 11.92, 39.52], [2.67, 0.92, 39.26], [2.67, 11.92, 37.19], [0.34, 0.92, 37.17], [0.35, 11.92, 34.84], [2.67, 0.92, 34.84], [2.7, 11.91, 32.51], [0.33, 0.93, 32.55], [0.49, 11.95, 29.98], [2.63, 0.98, 30.51], [0.34, 2.5, 39.52], [2.67, 4.06, 39.26], [2.67, 2.49, 37.19], [0.34, 4.06, 37.17], [0.35, 2.49, 34.84], [2.67, 4.07, 34.84], [2.63, 2.52, 32.56], [0.32, 4.09, 32.52], [0.26, 2.54, 30.27], [2.45, 4.17, 30.24], [0.34, 5.64, 39.52], [2.67, 7.21, 39.26], [2.67, 5.64, 37.19], [0.34, 7.21, 37.17], [0.35, 5.64, 34.84], [2.67, 7.21, 34.84], [2.65, 5.63, 32.46], [0.35, 7.19, 32.57], [0.27, 5.68, 29.63], [2.75, 7.21, 30.48]], "relaxed_positions_A": [[0.37, 7.54, 6.56], [4.45, 2.34, 6.67], [4.19, 12.02, 6.66], [1.03, 9.47, 6.77], [0.35, 5.51, 6.76], [2.63, 0.51, 7.47], [0.16, 10.71, 7.59], [3.23, 3.9, 8.0], [2.47, 7.94, 8.08], [1.3, 1.93, 8.31], [4.41, 5.2, 8.34], [1.28, 11.47, 8.79], [3.65, 9.9, 8.73], [2.09, 3.23, 9.17], [3.69, 6.48, 9.31], [4.49, 0.91, 9.71], [0.92, 4.5, 9.52], [2.45, 10.63, 9.82], [0.42, 7.95, 10.16], [2.88, 2.67, 10.6], [3.24, 11.9, 10.73], [1.73, 9.46, 10.87], [2.41, 6.06, 11.18], [1.9, 0.74, 11.68], [4.23, 3.88, 11.71], [0.09, 11.12, 12.17], [3.96, 7.63, 12.4], [0.93, 5.25, 12.73], [0.69, 2.04, 12.86], [2.75, 9.23, 13.13], [0.11, 6.58, 13.52], [3.37, 0.17, 13.78], [2.24, 3.74, 13.83], [1.4, 10.7, 13.99], [4.55, 1.42, 14.26], [1.29, 7.52, 14.48], [3.61, 5.85, 14.69], [2.22, 11.95, 14.91], [3.72, 2.67, 15.18], [4.56, 9.64, 15.34], [1.04, 0.63, 15.39], [2.43, 6.79, 15.65], [0.42, 4.15, 16.04], [3.01, 11.34, 16.31], [3.25, 8.12, 16.44], [1.64, 5.74, 16.77], [2.41, 2.25, 17.0], [1.9, 9.49, 17.46], [4.23, 0.06, 17.49], [0.09, 7.3, 17.95], [3.96, 3.81, 18.18], [0.93, 1.43, 18.51], [0.69, 10.79, 18.64], [2.75, 5.41, 18.91], [0.11, 2.76, 19.3], [3.37, 8.92, 19.56], [2.24, 12.49, 19.61], [1.4, 6.88, 19.78], [4.55, 10.17, 20.04], [1.29, 3.7, 20.26], [3.61, 2.03, 20.47], [2.22, 8.13, 20.69], [3.72, 11.42, 20.96], [4.56, 5.81, 21.12], [1.04, 9.38, 21.17], [2.43, 2.97, 21.43], [0.42, 0.33, 21.82], [3.01, 7.51, 22.1], [3.25, 4.3, 22.22], [1.64, 1.92, 22.55], [2.41, 11.0, 22.78], [1.9, 5.67, 23.24], [4.23, 8.81, 23.27], [0.15, 3.57, 23.92], [3.73, 0.14, 23.83], [0.75, 10.32, 24.29], [0.97, 7.06, 24.54], [2.59, 1.93, 24.61], [4.58, 11.71, 24.95], [3.52, 5.45, 25.6], [2.27, 9.01, 25.29], [1.65, 3.45, 26.13], [0.07, 6.71, 25.96], [1.09, 0.16, 25.83], [3.42, 11.19, 26.22], [2.44, 4.83, 26.86], [3.92, 8.12, 26.56], [4.45, 2.05, 26.6], [1.12, 5.99, 27.31], [2.42, 12.49, 27.06], [4.42, 9.93, 27.9], [3.48, 4.69, 28.32], [4.26, 0.97, 29.13], [1.67, 11.4, 28.33], [2.15, 8.33, 28.1], [2.16, 2.23, 28.17], [0.35, 8.78, 39.52], [2.68, 10.35, 39.27], [2.68, 8.78, 37.19], [0.35, 10.35, 37.17], [0.36, 8.78, 34.85], [2.68, 10.35, 34.85], [2.69, 8.77, 32.55], [0.38, 10.35, 32.55], [0.35, 8.71, 30.36], [2.86, 10.39, 30.29], [0.35, 11.93, 39.52], [2.68, 0.92, 39.27], [2.68, 11.92, 37.19], [0.35, 0.92, 37.17], [0.36, 11.92, 34.85], [2.68, 0.92, 34.85], [2.7, 11.91, 32.53], [0.35, 0.93, 32.57], [0.51, 11.94, 29.98], [2.64, 0.96, 30.5], [0.35, 2.5, 39.52], [2.68, 4.07, 39.27], [2.68, 2.5, 37.19], [0.35, 4.06, 37.17], [0.36, 2.5, 34.85], [2.68, 4.07, 34.85], [2.65, 2.52, 32.53], [0.34, 4.1, 32.54], [0.27, 2.54, 30.27], [2.41, 4.2, 30.21], [0.35, 5.64, 39.52], [2.68, 7.21, 39.27], [2.68, 5.64, 37.19], [0.35, 7.21, 37.17], [0.36, 5.64, 34.85], [2.68, 7.21, 34.85], [2.68, 5.63, 32.48], [0.36, 7.18, 32.57], [0.26, 5.68, 29.61], [2.73, 7.21, 30.43]], "largest_force_eV_per_A": 0.033}, "notes_on_the_results": {"warnings": ["Ag₂GeO₃'s bare levels, and so the dipole, are those of its partly filled plane, and may be far from a real surface's. So may the line-up, where the crystals hardly bond.", "The Fermi level has reached r²SCAN's own conduction band, whose carriers hold it back, so the barriers are less sure. The edges are read just behind the relaxed atoms.", "A negative barrier's size isn't reliable, since the edges were corrected after the charge had settled, and the k-mesh misses the band's extremum. It means that there is little or no barrier, and that the other is about the gap.", "The joined cell has rearranged, moving an atom of O in Ag₂GeO₃ by 1.6 Å, and another search could end elsewhere.", "The crystals have begun to react or mix, and the values include that. These atoms have lost at least half of their shortest bonds to their own crystal, and are bonded to the other: 1 O of Ag₂GeO₃ (from Ge to Zr)."]}, "run_times": ["structure search with the learned potential PET-MAD and D3 (136 atoms): 613 s on 16 vCPUs (AMD EPYC).", "r²SCAN+rVV10 potentials and edges of a bulk crystal in our DFT code (24 atoms): 10 s on 16 vCPUs (AMD EPYC).", "HSE06 band edges of a bulk crystal in our DFT code (24 atoms): 21 s on 60 vCPUs (AMD EPYC).", "r²SCAN+rVV10 relaxation of a slab in our DFT code, 5 runs (40 to 136 atoms): 31 to 691 s each on 16 vCPUs (AMD EPYC).", "r²SCAN+rVV10 single point of a slab in our DFT code, 2 runs (136 atoms): 426 to 449 s each on 60 vCPUs (Intel Xeon).", "r²SCAN+rVV10 single point of a slab in our DFT code, 3 runs (40 to 96 atoms): 65 to 271 s each on 16 vCPUs (AMD EPYC, Intel Xeon)."]}